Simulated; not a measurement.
{"reaction": "Rh(hfac)(CO) + SiH4 → RhH(SiH3)(hfac)(CO)", "what": "Oxidative addition in the gas: the metal inserts into the Si–H bond of SiH4.", "abbreviations": {"hfac": "hexafluoroacetylacetonate, C5HO2F6"}, "about": "One reaction of two uncharged molecules in the gas. The first is a precursor for atomic layer or chemical vapour deposition, a fragment of one or the product of its earlier exchanges, and the other a co-reactant, etchant, by-product or radical that it may meet. Such reactions run where doses overlap, and are only analogues of those on a surface. The reaction was listed by rule, so the same pair may react faster in another way, and its molecules may never have been made. Each is taken as a monomer, though some, such as BH3 and many of Al's, dimerise. Formulas show which atoms are joined, and no multiple bonds.", "method": {"program": "PySCF 2.15.1, in Gaussian basis sets with density fitting. Elements beyond Kr have scalar-relativistic core potentials, and lighter ones no relativity.", "search": "The learned potential OrbMol-v2 searched each molecule's shapes, conformers and spins. It sought the path from random guesses with the bonds half made, and by drawing the free molecules together, and followed each saddle down on both sides. Isomers of one complex are taken to interconvert freely.", "structures": "The lowest few forms of each molecule and the lowest path's saddles were relaxed in ωB97X-D3(BJ), in def2-TZVP with def2-SVP on C and H. So were that path's intermediates, and the reactants' complex and the deepest one where the potential binds them by over 34 kJ/mol, in one whole spin. That functional also gave the harmonic vibrations (by finite differences), the dipoles, the Mayer bond orders and the Hirshfeld charges, whose free atoms are spherical, spin-restricted Hartree–Fock ones.", "energies": "Single points on those structures in def2-TZVPD, with no counterpoise correction. ωB97M-V is the main method, and each molecule has the spin that is lowest in it. Open shells are unrestricted, and so is a singlet saddle, pair's complex or molecule with a partly filled d shell, where ωB97X-D3(BJ) finds that lower. Those states were tested for stability only in that functional, from which the others start. The d⁰ molecules of Cr, Ru and Os were tested too, unless a doubt says otherwise, but are taken as open shells only where all four functionals prefer that by 8 kJ/mol or more, since exact exchange favours it. Other singlet molecules are restricted and untested. r²SCAN has no exact exchange, and usually puts barriers too low. Spin–orbit coupling is left out, but for the levels of free O, OH and halogen atoms, which are from separate first-order PBE0 runs in our DFT code.", "thermal_terms": "Ideal gases at 1 bar, of rigid rotors with unscaled harmonic vibrations, each in one conformer. The entropy of modes under about 100 cm⁻¹ is damped by Grimme's formula. All the methods share these terms.", "rates": "Transition-state theory from the free reactants over each saddle, with Eckart's tunnelling. That is in series with their meeting, as hard spheres 5 Å across, and with the products' parting, by detailed balance with such a meeting (or for a single product, with its falling apart at kT/h). They're forward rates, in the limit of high pressure, with any complex in a steady state. An error of 10 kJ/mol changes one eightfold at 300 °C. The shared entropies' error can be tenfold too, and isn't in the spread."}, "known_errors": ["Against measurements on small molecules, ωB97M-V missed three of our five marks. Its reaction enthalpies are off by 7 kJ/mol on average (8%) in 27 cases with no transition metal, which passed, and by 20 (24%) in 14 with one, which missed. Its 16 rates of abstraction are off threefold on average, which passed. Its 12 other rates are off twentyfold, and their changes between like cases by 106%, which missed. The worst are its only two of transition metals: Ti(NMe2)4 with NH3 is ten million times too slow, for no known reason, and Fe(CO)4 with H2, which changes spin, 20,000 times too fast. Its 20 activation energies are off by 7 kJ/mol (42%), which missed. In that order CCSD(T), which lacks that Ti case, is off by 6%, 16%, elevenfold, eightfold and 21%. Four more cases have no calculated rate. Nearly all the rates are of silanes and germanes, and none is of Mo, W, Ru, Rh or Ir, nor of an exchange between centres, a silylation, an addition to an oxo or a transfer of O.", "In 47 random cases with a rate, most of them small, a separate search from other random starts gave one over ten times higher in 1 (2%), by 300,000 times, and over ten times lower in 2.", "DFT refines only the potential's lowest saddle for a stage, unless that fails. "], "molecules": {"Rh(hfac)(CO)": {"spin": "singlet", "other_spins_over_it_kJ_mol": {"triplet": {"ωB97M-V": 22.5, "PW6B95-D3(BJ)": 30.1, "PBE0-D3(BJ)": 24.9, "r²SCAN-D4": 31.2}}, "charges_e": ["Rh +0.31"], "dipole_D": 1.5, "symmetry_number": 1}, "SiH4": {"spin": "singlet", "reacting_bonds": ["Si–H 1.48 Å, order 0.96"], "charges_e": ["Si +0.29"], "dipole_D": 0.0, "symmetry_number": 12}, "RhH(SiH3)(hfac)(CO)": {"spin": "singlet", "reacting_bonds": ["Rh–Si 2.30 Å, order 0.93", "Rh–H 1.56 Å, order 0.73"], "charges_e": ["Rh +0.28"], "dipole_D": 1.1, "symmetry_number": 1}}, "the_parted_bond_in_the_product": "Si–H 1.98 Å, order 0.24", "reaction_enthalpy_at_298_K_kJ_mol": {"ωB97M-V": -157.8, "PW6B95-D3(BJ)": -155.4, "PBE0-D3(BJ)": -170.6, "r²SCAN-D4": -186.5, "range": "31.1 kJ/mol, 19% of their mean size", "signs": "agree"}, "of_which_zero_point_kJ_mol": 8.9, "reaction_entropy_at_298_K_J_mol_K": -140.9, "ωB97M-V_reaction_free_energy_at_1_bar_kJ_mol": {"100 °C": -104.6, "200 °C": -89.8, "300 °C": -75.2, "400 °C": -60.6}, "paths": [{"whole_spin": "singlet", "tries": 72, "path": "The lowest found. A lower one may exist.", "stages": [{"no_barrier": "On the potential the free reactants can fall together into the product with no barrier. ωB97X-D3(BJ) single points at 24 places on that approach, from +2 to -180 kJ/mol over those molecules in their lowest spins, show none over 4 kJ/mol, though one between two of them wouldn't show, and that functional and basis tend to bind more than ωB97M-V does."}]}], "rates": {"no_saddle": "The methods enter only by the reaction's free energy, so their agreement says nothing of the rate's error.", "°C": [100, 200, 300, 400], "log10_rate_constant_cm3_per_molecule_and_s": {"hard spheres": [-9.4, -9.3, -9.3, -9.3]}, "ωB97M-V_log10_chance_per_collision": [0.0, 0.0, 0.0, 0.0], "ωB97M-V_limited_at_300_°C_by": "the reactants' meeting, so this is only a ceiling, and the need to line up can make the real rate far lower"}, "doubts": ["A single product has to lose its energy in collisions, so at a reactor's low pressure the rate can be far lower, or the product may fall apart in another way."], "run_times": ["search over shapes, conformers and spins, with the learned potential OrbMol-v2, 3 runs (5 to 22 atoms): 13 to 125 s each on 4 vCPUs (Intel Xeon).", "ωB97X-D3(BJ) relaxations and vibrations, and single points in four functionals, in PySCF (17 atoms): 8,843 s on 16 vCPUs (AMD EPYC).", "ωB97X-D3(BJ) relaxations and vibrations, and single points in four functionals, in PySCF (5 atoms): 24 s on 4 vCPUs (AMD EPYC).", "ωB97X-D3(BJ) relaxations and vibrations, and single points in four functionals, in PySCF (22 atoms): 3,598 s on 32 vCPUs (AMD EPYC).", "search for a reaction's path, with the learned potential OrbMol-v2 (22 atoms): 356 s on 16 vCPUs (Intel Xeon).", "ωB97X-D3(BJ) single points along a path, in PySCF (22 atoms): 3,634 s on 32 vCPUs (AMD EPYC)."]}